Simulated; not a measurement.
{"material": "R-3c Ga₂O₃(10-11) on P6₃mc BeO(10-10)", "family": "junctions of semiconductors and insulators", "design": {"substrate": "BeO", "film": "Ga2O3 R-3c", "fit": 1}, "method": "One abrupt interface between two stoichiometric slabs in vacuum, at 0 K, with the film strained to the substrate. Indices are on the axes of each space group's standard setting. Each crystal was relaxed beforehand in r²SCAN+rVV10 in VASP. The learned potential PET-MAD ranked its faces and endings, and with D3 chose the arrangement, and but for magnetic metals and some other magnets set the film's thinning and inner displacements and each slab's far face, which DFT holds as they are. r²SCAN+rVV10 in our DFT code (PAW, 480 eV, dipole correction) relaxed up to 6 Å on each side of the interface, and the same atoms of each slab alone, for up to three pairs of endings. The values are those of the pair with the highest work of separation less the cost of its two cuts, which is the potential's less what the bare slabs gain in DFT. A further search with PET-MAD and D3 then tried the film's other turns and mirror images, with the endings that had ranked first. The best placing of each was relaxed in the same way. They're ranked against single points of the first search's leading pair on that build, whose relaxed bare substrate they use where they share it. Another orientation is ranked by its joined cell's energy, as far as that holds with and without the change in the bare film's. A lead of under 0.05 J/m² counts as a tie, or under 0.2 where a cell has rearranged. Band edges are those of the unstrained bulk crystals in HSE06, plus any spin–orbit shift, lined up by the atoms' potentials in each slab's middle, and followed to the interface along any field there. The spin–orbit shifts of Ga₂O₃ are from r²SCAN in VASP.", "check_against_measurements": {"summary": "The valence offsets were compared with published measurements on 103 pairs, whatever face was measured, and the conduction offsets on 40, many of them derived from measured gaps. They were 0.91 and 0.93 eV off (root mean square). Half of the valence offsets were within 0.38 eV, but 19 missed by over 1 eV, and the worst by 3.9 eV. Sorted afterwards, those with a face that is said to be made neutral by a partly filled plane, or with a warning of a field, did no better than predicting no change, and those with a gap of over 6 eV were about 1.2 eV off. The work and the dipole are unchecked. About a fifth of the library was added after this comparison: most of its magnets, ordered alloys and semimetals, every crystal of over 24 atoms, and those with Pr, Nd or a noble gas.", "properties": {"valence offset": {"bar": "missed, with a mean error in a change of 0.92 eV, against a bar of 0.35 and 1.76 for predicting no change", "least_change_taken_as_resolved": "0.95 eV"}, "conduction offset": {"bar": "missed, with a mean error in a change of 0.70 eV, against a bar of 0.35 and 1.42 for predicting no change", "least_change_taken_as_resolved": "0.95 eV"}}}, "known_limit": "Our DFT code often warns that a k-mesh, which is shifted off Γ, lacks the crystal's symmetry. For 107 bulk crystals with that warning, the HSE06 gaps were within 0.1 eV of VASP's. Its effect on the slabs is untested.", "warnings": ["Nothing tests how far the two crystals would react in time, or whether this interface could be grown. Other faces, endings or oxygen contents can give very different values."], "caution": "Some of these results are doubtful; see the notes after them.", "substrate": {"formula": "BeO", "space_group": "P6_3mc", "lattice_lengths_A": [2.689, 2.689, 4.366], "face": "(10-10)", "cells_in_the_ending": 1, "outer_planes_before_relaxing": "BeO, BeO at 0.8 Å, BeO at 2.3 Å", "on_the_relaxed_bare_face": "each element's outermost atom lies at a depth of 0.0 Å for O and 0.2 Å for Be", "hse06_gap_eV": 9.59, "r2scan_rvv10_gap_without_spin_orbit_coupling_eV": 8.52, "spin_orbit_coupling_included": false, "bare_ionisation_energy_eV": 8.44, "bare_electron_affinity_eV": -1.16}, "film": {"formula": "Ga2O3", "space_group": "R-3c", "lattice_lengths_A": [4.985, 4.985, 13.421], "face": "(10-11)", "cells_in_the_ending": 1, "outer_planes_before_relaxing": "O, Ga at 0.4 Å, O at 0.8 Å, Ga at 1.2 Å", "on_the_relaxed_bare_face": "each element's outermost atom lies at a depth of 0.0 Å for O and 0.7 Å for Ga", "note": "The lattice lengths are the unstrained crystal's, and the bare levels the strained film's.", "hse06_gap_eV": 4.63, "r2scan_rvv10_gap_without_spin_orbit_coupling_eV": 3.53, "spin_orbit_coupling_included": true, "bare_ionisation_energy_eV": 9.05, "bare_electron_affinity_eV": 4.41}, "fit": "1 cell of Ga₂O₃(10-11) on 2 of BeO(10-10), with [1-210] along [1-21-3], in 23.5 Å² and 101 atoms; the film is strained by +4.0% and −3.7% in the plane and +0.0% along its normal", "values": {"valence_offset_eV": -0.52, "conduction_offset_eV": -5.48, "work_of_separation_J_per_m2": 2.51, "shortest_distance_across_A": 1.6, "interface_dipole_eV": 0.09, "alignment": "staggered (type II), with the lower conduction edge in Ga₂O₃ and the higher valence edge in BeO"}, "standard_errors": {}, "definitions": {"valence_offset_eV": "The film's valence edge less the substrate's.", "conduction_offset_eV": "The film's conduction edge less the substrate's.", "work_of_separation_J_per_m2": "The energy to part the interface into two relaxed slabs, with the film still strained.", "shortest_distance_across_A": "The shortest distance between an atom of the substrate and one of the film.", "interface_dipole_eV": "How far joining raises the film's levels against the substrate's, from where a common vacuum level puts them."}, "search": ["the learned potential PET-MAD, with D3's dispersion, relaxed 32 placings in its first search and 32 more in its further one, and has a work of separation of 2.56 J/m² for the reported placing", "BeO ends, before relaxing and in one cell of its face, in BeO, BeO at 0.8 Å, BeO at 2.3 Å", "Ga₂O₃ ends, before relaxing and in one cell of its face, in O, Ga at 0.4 Å, O at 0.8 Å, Ga at 1.2 Å"], "other_endings": ["in the same functional, on the earlier build, with the film mirrored or reversed, which ranks 1.02 J/m² behind: valence offset +0.35 eV, conduction offset −4.61 eV, dipole +0.89 eV and work of separation 1.49 J/m², with O–Be nearest across (its joined cell's furthest atom, of Be, moved 0.37 Å)"], "bonding": "shortest distance across 1.60 Å (O–Be, the film's atom first); contacts within 1.17 times their covalent radii and 0.7 Å of both atoms' shortest: O–Be 4.3 per nm² at 1.60 Å, Ga–O 4.3 per nm² at 1.87 Å", "structure": {"cell_A": [[2.689, 4.366, 0.0], [-2.689, 4.366, 0.0], [0.0, 0.0, 48.0]], "symbols": "Be O Be O Be O Be O Be O Be O Be O Be O Be O Be O Be O Be O Be O Be O Be O Be O Be O Be O Be O Be O Be O Be O Be O Be O Be O Be O Be O Be O O Ga O Ga O O Ga O Ga O O Ga O Ga O O Ga O Ga O O Ga O Ga O O Ga O Ga O O Ga O Ga O O Ga O Ga O O Ga O Ga O", "substrate_atoms": 56, "positions_from_the_learned_potential_A": [[-0.0, 8.59, 7.22], [-0.0, 7.11, 6.99], [1.34, 2.2, 7.63], [-1.35, 4.9, 7.69], [1.34, 4.35, 9.32], [1.34, 2.72, 9.29], [-0.0, 6.56, 10.04], [-0.0, 4.9, 10.04], [-0.0, 8.73, 11.6], [-0.0, 7.08, 11.6], [-1.34, 6.55, 12.37], [-1.34, 4.9, 12.37], [1.34, 4.37, 13.93], [1.34, 2.72, 13.93], [-0.0, 6.55, 14.7], [-0.0, 4.9, 14.7], [-0.0, 8.73, 16.26], [-0.0, 7.08, 16.26], [-1.34, 6.55, 17.03], [-1.34, 4.9, 17.03], [1.35, 4.36, 18.58], [1.34, 2.71, 18.59], [-0.01, 2.18, 19.35], [0.01, 0.53, 19.33], [-2.62, 4.36, 20.88], [0.01, 7.09, 20.92], [1.31, 2.15, 21.63], [-1.34, 4.92, 21.64], [-0.0, 4.23, 7.22], [-0.0, 2.74, 6.99], [-1.35, 2.2, 7.63], [1.34, 4.9, 7.69], [-1.34, 4.35, 9.32], [-1.35, 2.72, 9.29], [-0.0, 2.19, 10.04], [-0.0, 0.54, 10.04], [-0.0, 4.37, 11.6], [-0.0, 2.72, 11.6], [1.34, 6.55, 12.37], [1.34, 4.9, 12.37], [-1.34, 4.37, 13.93], [-1.34, 2.72, 13.93], [-0.0, 2.18, 14.7], [-0.0, 0.53, 14.7], [-0.0, 4.37, 16.26], [-0.0, 2.72, 16.26], [1.34, 6.55, 17.03], [1.34, 4.9, 17.03], [-1.34, 4.37, 18.57], [-1.35, 2.72, 18.57], [0.0, 6.54, 19.36], [0.0, 4.9, 19.34], [-0.04, 4.36, 20.91], [-0.04, 2.72, 20.91], [1.32, 6.56, 21.71], [1.37, 4.92, 21.59], [-0.27, 6.68, 41.01], [-1.71, 3.39, 40.31], [0.09, 3.85, 40.24], [1.01, 2.24, 39.86], [0.17, 0.58, 39.63], [1.24, 6.71, 38.72], [0.98, 4.85, 38.72], [1.44, 2.99, 38.11], [-2.0, 3.58, 37.48], [-0.46, 4.79, 37.34], [-0.36, 0.71, 36.84], [-1.53, 6.24, 36.52], [0.46, 6.91, 35.96], [0.86, 4.98, 35.59], [0.55, 3.12, 35.22], [-1.05, 5.13, 34.79], [-1.37, 3.27, 34.42], [1.67, 5.68, 33.99], [0.98, 2.02, 33.52], [-0.16, 7.56, 33.17], [-0.13, 3.49, 32.73], [1.42, 4.66, 32.38], [-1.97, 5.37, 31.91], [-1.62, 3.41, 31.48], [0.76, 5.92, 31.11], [1.84, 3.57, 30.68], [-1.16, 6.07, 30.31], [-0.81, 4.11, 29.88], [1.19, 4.82, 29.41], [0.05, 1.62, 29.06], [0.08, 6.29, 28.62], [-1.06, 3.09, 28.27], [0.94, 3.79, 27.81], [-1.39, 6.19, 27.4], [-1.68, 4.34, 27.02], [-0.59, 1.97, 26.5], [1.85, 4.45, 26.27], [-0.53, 6.9, 25.84], [-1.18, 3.13, 25.13], [0.3, 4.39, 24.93], [-2.26, 4.63, 24.51], [-0.77, 5.88, 24.28], [1.14, 6.44, 23.56], [1.6, 4.51, 23.4], [1.24, 2.71, 23.12]], "relaxed_positions_A": [[-0.0, 8.59, 7.22], [-0.0, 7.11, 6.99], [1.34, 2.2, 7.63], [-1.35, 4.9, 7.69], [1.34, 4.35, 9.32], [1.34, 2.72, 9.29], [-0.0, 6.56, 10.04], [0.0, 4.9, 10.04], [0.0, 8.73, 11.6], [0.0, 7.08, 11.6], [-1.34, 6.55, 12.37], [-1.34, 4.9, 12.37], [1.34, 4.37, 13.93], [1.34, 2.72, 13.93], [0.0, 6.55, 14.7], [0.0, 4.9, 14.7], [0.0, 8.73, 16.26], [0.0, 7.08, 16.26], [-1.34, 6.55, 17.03], [-1.34, 4.9, 17.03], [1.34, 4.36, 18.59], [1.34, 2.72, 18.59], [-0.01, 2.18, 19.36], [0.01, 0.53, 19.34], [-2.63, 4.37, 20.89], [0.0, 7.09, 20.93], [1.31, 2.15, 21.65], [-1.34, 4.91, 21.67], [-0.0, 4.23, 7.22], [-0.0, 2.74, 6.99], [-1.35, 2.2, 7.63], [1.34, 4.9, 7.69], [-1.34, 4.35, 9.32], [-1.35, 2.72, 9.29], [-0.0, 2.19, 10.04], [0.0, 0.54, 10.04], [0.0, 4.37, 11.6], [0.0, 2.72, 11.6], [1.34, 6.55, 12.37], [1.34, 4.9, 12.37], [-1.34, 4.37, 13.93], [-1.34, 2.72, 13.93], [0.0, 2.18, 14.7], [0.0, 0.53, 14.7], [0.0, 4.37, 16.26], [0.0, 2.72, 16.26], [1.34, 6.55, 17.03], [1.34, 4.9, 17.03], [-1.34, 4.37, 18.58], [-1.35, 2.72, 18.58], [0.0, 6.54, 19.36], [0.0, 4.9, 19.36], [-0.04, 4.36, 20.92], [-0.04, 2.72, 20.92], [1.32, 6.55, 21.7], [1.37, 4.92, 21.61], [-0.28, 6.68, 41.03], [-1.71, 3.39, 40.33], [0.09, 3.85, 40.26], [1.0, 2.24, 39.88], [0.17, 0.58, 39.65], [1.23, 6.71, 38.74], [0.98, 4.85, 38.74], [1.43, 2.98, 38.14], [-2.0, 3.58, 37.5], [-0.46, 4.78, 37.36], [-0.36, 0.7, 36.86], [-1.54, 6.24, 36.54], [0.46, 6.91, 35.98], [0.86, 4.98, 35.61], [0.55, 3.12, 35.25], [-1.06, 5.13, 34.81], [-1.37, 3.27, 34.44], [1.67, 5.68, 34.01], [0.97, 2.02, 33.54], [-0.17, 7.55, 33.19], [-0.14, 3.49, 32.75], [1.41, 4.66, 32.4], [-1.97, 5.37, 31.93], [-1.62, 3.41, 31.5], [0.76, 5.91, 31.13], [1.84, 3.56, 30.7], [-1.16, 6.06, 30.33], [-0.81, 4.11, 29.9], [1.18, 4.82, 29.43], [0.04, 1.62, 29.08], [0.07, 6.29, 28.64], [-1.07, 3.09, 28.28], [0.93, 3.79, 27.83], [-1.4, 6.19, 27.41], [-1.7, 4.35, 27.06], [-0.6, 1.97, 26.53], [1.84, 4.44, 26.29], [-0.53, 6.89, 25.86], [-1.17, 3.12, 25.14], [0.3, 4.38, 24.96], [-2.27, 4.63, 24.54], [-0.77, 5.88, 24.3], [1.14, 6.43, 23.59], [1.61, 4.5, 23.41], [1.23, 2.71, 23.15]], "largest_force_eV_per_A": 0.036}, "notes_on_the_results": {"warnings": ["The comparison with measurements was made on an earlier build than this pair's runs, and wasn't repeated on theirs."]}, "run_times": ["structure search with the learned potential PET-MAD and D3 (101 atoms): 255 s on 16 vCPUs (AMD EPYC).", "r²SCAN+rVV10 potentials and edges of a bulk crystal in our DFT code, 2 runs (4 to 10 atoms): 3 to 5 s each on 16 vCPUs (AMD EPYC).", "HSE06 band edges of a bulk crystal in our DFT code, 2 runs (4 to 10 atoms): 4 to 7 s each on 16 vCPUs (AMD EPYC).", "r²SCAN+rVV10 relaxation of a slab in our DFT code, 3 runs (45 to 101 atoms): 28 to 86 s each on 16 vCPUs (AMD EPYC).", "r²SCAN+rVV10 single point of a slab in our DFT code, 3 runs (45 to 101 atoms): 20 to 97 s each on 16 vCPUs (AMD EPYC).", "structure search with the learned potential PET-MAD and D3 (101 atoms): 269 s on 16 vCPUs (Intel Xeon).", "r²SCAN+rVV10 single point of a slab in our DFT code, 2 runs (101 atoms): 86 to 110 s each on 16 vCPUs (Intel Xeon).", "r²SCAN+rVV10 single point of a slab in our DFT code, 3 runs (45 to 56 atoms): 48 to 132 s each on 8 vCPUs (Intel Xeon).", "potentials and band edges of a bulk crystal in our DFT code, in r²SCAN+rVV10, 2 runs (4 to 10 atoms): 3 to 6 s each on 16 vCPUs (AMD EPYC).", "r²SCAN+rVV10 relaxation of a slab in our DFT code (101 atoms): 138 s on 16 vCPUs (Intel Xeon).", "r²SCAN+rVV10 relaxation of a slab in our DFT code (45 atoms): 28 s on 8 vCPUs (AMD EPYC).", "HSE06 band edges of BeO, at listed points and over the zone, in our DFT code (4 atoms): 6 s on 16 vCPUs (AMD EPYC).", "HSE06 band edges of Ga₂O₃, at listed points and over the zone, in our DFT code (10 atoms): 16 s on 16 vCPUs (Intel Xeon)."]}